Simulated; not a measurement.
{"material": "amorphous Si₈₂Ta₁₂Y₆ oxynitride with 25% N", "family": "silicate, aluminate and oxynitride glasses", "design": {"Al": 0, "Mg": 0, "Sr": 0, "La": 0, "Y": 6, "Sc": 0, "Ta": 12, "Ti": 0, "nitrogen": 25}, "nominal_atomic_percent": {"Si": 29.24, "Ta": 4.28, "Y": 2.14, "O": 48.26, "N": 16.09}, "method": "One small cell of this glass, which a learned potential quenched from the melt. r²SCAN in the DFT code relaxed the atoms without spin, in a cell whose volume the potential had set, and HSE06 was run on the result. A gap lies between a cell's highest filled and lowest empty levels at Γ, so tail and defect states count. The formation energy is from the elements' crystals and O₂ and N₂ molecules, with no correction. The quench is many orders of magnitude faster than any real melt's, and the glass has no hydrogen or pores, so a deposited film may be denser or lighter. This composition may crystallise, unmix or lose nitrogen when it is really melted.", "check_against_measurements": "None of these values has been checked against measurements.", "atoms_in_the_cell": {"N": 13, "O": 39, "Si": 24, "Ta": 3, "Y": 2}, "shows_crystalline_order": false, "formation_energy_ev_per_atom": -2.387, "r2scan_gap_ev": 3.693, "hse06_gap_ev": 4.635, "relaxation": {"converged": true, "steps": 10, "energy_change_ev": -0.228, "largest_force_left_ev_per_angstrom": 0.021}, "structure_from_the_learned_potential": {"cubic_cell_side_angstrom": 10.406, "positions_angstrom": {"N": [[0.476, 5.842, 2.395], [0.733, 0.811, 0.26], [1.437, 3.237, 1.737], [8.902, 8.62, 8.182], [4.765, 3.496, 5.464], [6.077, 5.138, 3.639], [7.939, 9.495, 0.341], [1.273, 8.257, 9.216], [7.904, 6.662, 2.009], [1.323, 0.412, 7.578], [1.174, 3.144, 6.908], [6.342, 1.148, 1.543], [2.926, 5.094, 1.017]], "O": [[6.337, 7.998, 8.862], [8.884, 3.677, 8.347], [3.881, 6.894, 9.799], [5.242, 5.764, 7.377], [3.02, 4.86, 3.657], [3.695, 3.695, 7.885], [8.112, 1.71, 6.902], [6.862, 0.141, 8.613], [4.893, 7.061, 1.994], [0.356, 10.281, 5.078], [7.732, 9.303, 2.669], [1.897, 0.16, 2.439], [7.392, 5.656, 8.967], [5.452, 1.107, 6.719], [3.551, 10.042, 10.381], [6.323, 3.432, 7.701], [0.636, 2.162, 4.097], [9.072, 1.158, 2.035], [1.574, 3.654, 9.429], [1.258, 7.863, 4.118], [7.337, 7.026, 6.656], [7.104, 2.608, 3.76], [4.675, 3.031, 2.778], [9.264, 8.095, 5.312], [5.243, 0.976, 4.141], [7.929, 4.145, 5.705], [8.736, 4.475, 3.16], [2.215, 5.805, 7.995], [7.359, 9.643, 6.226], [3.217, 8.448, 7.769], [9.986, 6.056, 8.63], [9.397, 7.466, 0.191], [5.725, 5.267, 0.78], [0.982, 8.264, 6.617], [3.106, 1.29, 5.49], [10.006, 8.48, 2.29], [9.126, 4.677, 0.448], [2.042, 7.954, 1.565], [3.698, 2.529, 0.045]], "Si": [[8.283, 8.332, 6.551], [6.942, 0.558, 7.013], [4.273, 6.105, 0.763], [8.528, 8.256, 1.535], [7.828, 3.319, 7.1], [7.536, 9.103, 9.18], [6.265, 6.097, 2.164], [5.869, 1.902, 2.951], [2.718, 7.189, 8.723], [1.904, 4.802, 2.388], [2.529, 3.528, 0.406], [4.995, 4.167, 7.063], [4.555, 4.241, 3.889], [10.026, 7.638, 9.129], [8.856, 5.078, 9.293], [4.641, 1.727, 5.435], [0.377, 8.686, 5.193], [6.513, 6.606, 7.99], [0.859, 7.516, 2.585], [2.126, 4.152, 7.908], [7.468, 4.142, 4.102], [9.198, 5.446, 1.938], [1.72, 9.2, 7.712], [7.749, 0.203, 1.686]], "Ta": [[1.909, 9.718, 0.673], [0.563, 1.517, 2.24], [1.301, 1.512, 5.825]], "Y": [[0.205, 1.937, 8.798], [5.094, 1.062, 10.072]]}}, "structure_relaxed_by_dft": {"cubic_cell_side_angstrom": 10.406, "positions_angstrom": {"N": [[0.455, 5.816, 2.372], [0.707, 0.742, 0.274], [1.461, 3.198, 1.724], [8.908, 8.65, 8.19], [4.793, 3.537, 5.457], [6.07, 5.114, 3.593], [7.907, 9.483, 0.373], [1.273, 8.258, 9.215], [7.884, 6.634, 1.98], [1.321, 0.401, 7.556], [1.182, 3.142, 6.91], [6.316, 1.111, 1.594], [2.939, 5.067, 1.025]], "O": [[6.345, 8.045, 8.838], [8.896, 3.713, 8.311], [3.874, 6.911, 9.815], [5.253, 5.822, 7.355], [3.001, 4.847, 3.65], [3.714, 3.745, 7.866], [8.095, 1.748, 6.898], [6.877, 0.191, 8.649], [4.886, 7.053, 2.001], [0.476, 10.261, 5.04], [7.691, 9.258, 2.706], [1.856, 0.13, 2.463], [7.396, 5.703, 8.925], [5.452, 1.151, 6.764], [3.558, 10.015, 0.01], [6.343, 3.504, 7.684], [0.62, 2.149, 4.08], [9.05, 1.101, 2.075], [1.622, 3.608, 9.422], [1.24, 7.81, 4.105], [7.345, 7.072, 6.623], [7.092, 2.589, 3.776], [4.641, 2.989, 2.819], [9.28, 8.147, 5.31], [5.26, 0.956, 4.201], [7.937, 4.162, 5.668], [8.713, 4.41, 3.084], [2.217, 5.803, 8.019], [7.372, 9.693, 6.243], [3.221, 8.45, 7.779], [9.978, 6.092, 8.601], [9.375, 7.471, 0.184], [5.7, 5.251, 0.77], [1.01, 8.239, 6.612], [3.122, 1.361, 5.51], [9.975, 8.475, 2.293], [9.12, 4.69, 0.398], [1.996, 7.936, 1.559], [3.756, 2.528, 0.053]], "Si": [[8.302, 8.376, 6.545], [6.941, 0.589, 7.043], [4.264, 6.102, 0.77], [8.494, 8.237, 1.556], [7.841, 3.362, 7.072], [7.553, 9.13, 9.196], [6.253, 6.084, 2.143], [5.845, 1.883, 2.989], [2.712, 7.197, 8.728], [1.883, 4.771, 2.376], [2.563, 3.502, 0.412], [5.013, 4.227, 7.049], [4.539, 4.245, 3.865], [10.024, 7.654, 9.14], [8.857, 5.112, 9.252], [4.668, 1.767, 5.462], [0.411, 8.674, 5.182], [6.524, 6.666, 7.957], [0.821, 7.497, 2.579], [2.124, 4.152, 7.908], [7.46, 4.127, 4.068], [9.183, 5.432, 1.905], [1.713, 9.187, 7.712], [7.718, 0.161, 1.739]], "Ta": [[1.914, 9.699, 0.709], [0.535, 1.484, 2.256], [1.315, 1.534, 5.806]], "Y": [[0.268, 1.845, 8.832], [5.11, 1.02, 10.143]]}}, "run_times": ["a learned potential's quench at 7 K/ps in LAMMPS, 4 melts to a run, 4 runs (398 to 401 atoms): 4,101 to 5,139 s each on 4 vCPUs (AMD EPYC).", "a learned potential's quench of 6 small cells in LAMMPS (81 atoms): 330 s on 4 vCPUs (AMD EPYC).", "r²SCAN relaxation, 6 runs (79 to 81 atoms): 27 to 188 s each on 16 vCPUs (AMD EPYC, Intel Xeon).", "r²SCAN single point, 6 runs (79 to 81 atoms): 6 to 13 s each on 16 vCPUs (AMD EPYC, Intel Xeon).", "HSE06 single point, 6 runs (79 to 81 atoms): 12 to 26 s each on 16 vCPUs (AMD EPYC)."]}